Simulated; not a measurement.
{"formula": "LaAg(SO4)2", "space_group": "P-1", "property": "Bader charges", "method": {"name": "r²SCAN, with Bader's analysis of the density", "program": "our DFT code", "known_error": "In our tests on over 100 crystals, our DFT code's and VASP's mean charges of an element differed by 0.01 e in the median, and by about 0.3 e at most, in perchlorates, where our DFT code's match a calculation with all the electrons."}, "notes": ["A Bader charge is not an oxidation state: in a salt it's usually smaller, and in an alloy it also counts how the atoms share the space.", "Our own script averages the atoms' charges, and gives any maximum of the density on a bond between two like atoms of a non-metal or metalloid to those atoms.", "The remaining notes are on the crystal's structure and ground state.", "r²SCAN puts Cu's and Ag's filled d levels too high, so such a compound's gap is typically 0.8 to 1.5 eV too narrow, and can close."], "values": {"mean_charges_e": {"Ag": 0.81, "La": 2.35, "S": 4.07, "O": -1.41}, "mean_basin_volumes_Å3": {"Ag": 18.1, "La": 17.6, "S": 3.5, "O": 13.9}}, "structure": {"cell": {"a": 6.503, "b": 6.774, "c": 7.147, "alpha": 87.03, "beta": 88.68, "gamma": 78.06}, "sites": [["Ag", "2i", 0.0825, 0.2183, 0.1524], ["La", "2i", 0.3773, 0.2709, 0.6773], ["S", "2i", 0.1229, 0.7016, 0.3374], ["S", "2i", 0.4011, 0.798, 0.8208], ["O", "2i", 0.013, 0.6207, 0.1882], ["O", "2i", 0.0375, 0.2319, 0.5164], ["O", "2i", 0.226, 0.866, 0.2658], ["O", "2i", 0.2378, 0.9771, 0.8641], ["O", "2i", 0.3002, 0.5427, 0.4126], ["O", "2i", 0.3032, 0.6243, 0.7946], ["O", "2i", 0.4395, 0.253, 0.0311], ["O", "2i", 0.4953, 0.1404, 0.3561]], "relaxed_in": "r²SCAN", "starting_structure": "a guess, made by putting other elements into another crystal's structure, and relaxing or resizing it with learned potentials"}, "ground_state": {"method": "r²SCAN", "program": "our DFT code", "energy_above_hull_meV_per_atom": 0, "magnetic_order": "none"}, "run_times": {"this_property": ["Our DFT code, r²SCAN single point with Bader charges (24 atoms, 144 k-points): 28 s on 16 vCPUs (AMD EPYC)."]}}